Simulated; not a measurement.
{"series": "Ordered monolayers: R–PO(OH)₂ → RPO₃H* + H*; bare RuO₂(110); 5.10 molecules per nm²", "what_changes": "the tail", "about": "These values are gathered from the members' own records, and the series may have further members that aren't given here. A pair of members is compared in the methods that have both. The methods disagree on it if two put it in opposite orders, each by more than any stated margin, and it's otherwise too close to tell if one is within that margin. Signs are counted likewise. A percentage is null where the mean size is within the margin. Agreement between methods doesn't show that they're right.", "quantities": [{"quantity": "the energy of the equation, per molecule, in eV", "methods_and_checks": ["Plane-wave PAW DFT in VASP 6.6.1, at 0 K with no vibrations. rev-vdW-DF2 relaxed the structures, and r²SCAN+rVV10, optB88-vdW and BEEF-vdW are single points on those. These calculations missed our marks against measured monolayers, as their changes of work function are off by 69 to 87%, mostly too negative, and their energies are unchecked. A second, harder search of 55 random layers found a packing over 0.1 eV lower for 3 of them, by up to 0.3 eV (16%). It moved their changes of work function, which depend strongly on the packing, by about 0.14 eV (12%) on average, and by up to 1.6 eV."], "members": [{"member": "R = butyl", "note": "Not every molecule has a bond to the face, going by distances. A proton has passed between the cell's heads, which hold 0 and 2 acidic H, so the equation gives only their average form. A run with spin in rev-vdW-DF2, on the relaxations' k-points, kept 1.0 μB a cell, which the values leave out.", "rev-vdW-DF2": -2.67, "r²SCAN+rVV10": -2.9, "optB88-vdW": -2.94, "BEEF-vdW": -2.01}, {"member": "R = phenyl", "note": "Not every molecule has a bond to the face, going by distances. Protons moved as it relaxed. In each cell the molecules have given 1 to the face, where by the equation they give 2. The values are of the relaxed structure. A run with spin in rev-vdW-DF2, on the relaxations' k-points, kept 1.0 μB a cell, which the values leave out.", "rev-vdW-DF2": -2.5, "r²SCAN+rVV10": -2.75, "optB88-vdW": -2.79, "BEEF-vdW": -1.71}, {"member": "R = octyl", "note": "Not every molecule has a bond to the face, going by distances. Protons moved as it relaxed. In each cell the molecules have given 1 to the face, where by the equation they give 2. The values are of the relaxed structure. A run with spin in rev-vdW-DF2, on the relaxations' k-points, kept 1.0 μB a cell, which the values leave out.", "rev-vdW-DF2": -3.0, "r²SCAN+rVV10": -3.22, "optB88-vdW": -3.42, "BEEF-vdW": -2.3}, {"member": "R = dodecyl", "note": "Not every molecule has a bond to the face, going by distances. Protons moved as it relaxed. In each cell the molecules have given 1 to the face, where by the equation they give 2. The values are of the relaxed structure. A run with spin in rev-vdW-DF2, on the relaxations' k-points, kept 1.0 μB a cell, which the values leave out.", "rev-vdW-DF2": -3.32, "r²SCAN+rVV10": -3.53, "optB88-vdW": -3.88, "BEEF-vdW": -2.57}, {"member": "R = octadecyl", "note": "Not every molecule has a bond to the face, going by distances. Protons moved as it relaxed. In each cell the molecules have given 1 to the face, where by the equation they give 2. The values are of the relaxed structure. A run with spin in rev-vdW-DF2, on the relaxations' k-points, kept 1.0 μB a cell, which the values leave out.", "rev-vdW-DF2": -3.79, "r²SCAN+rVV10": -3.94, "optB88-vdW": -4.54, "BEEF-vdW": -3.04}], "agreement": {"margin": 0.1, "all methods": {"on_each_member's_sign": {"agree": 5, "disagree": 0}, "on_each_pair's_order": {"agree": 10, "disagree": 0}}, "r²SCAN+rVV10 against rev-vdW-DF2": {"on_each_member's_sign": {"agree": 5, "disagree": 0}, "on_each_pair's_order": {"agree": 10, "disagree": 0}, "mean_difference": -0.212, "mean_absolute_difference_as_percent_of_the_mean_size": 6.9, "mean_absolute_difference_in_changes_between_members_as_percent_of_their_mean_size": 6.8}, "optB88-vdW against rev-vdW-DF2": {"on_each_member's_sign": {"agree": 5, "disagree": 0}, "on_each_pair's_order": {"agree": 10, "disagree": 0}, "mean_difference": -0.458, "mean_absolute_difference_as_percent_of_the_mean_size": 15.0, "mean_absolute_difference_in_changes_between_members_as_percent_of_their_mean_size": 38.1}, "BEEF-vdW against rev-vdW-DF2": {"on_each_member's_sign": {"agree": 5, "disagree": 0}, "on_each_pair's_order": {"agree": 10, "disagree": 0}, "mean_difference": 0.73, "mean_absolute_difference_as_percent_of_the_mean_size": 23.9, "mean_absolute_difference_in_changes_between_members_as_percent_of_their_mean_size": 9.6}}}, {"quantity": "the change of work function, in eV", "methods_and_checks": ["Plane-wave PAW DFT in VASP 6.6.1, at 0 K with no vibrations. rev-vdW-DF2 relaxed the structures, and r²SCAN+rVV10, optB88-vdW and BEEF-vdW are single points on those. These calculations missed our marks against measured monolayers, as their changes of work function are off by 69 to 87%, mostly too negative, and their energies are unchecked. A second, harder search of 55 random layers found a packing over 0.1 eV lower for 3 of them, by up to 0.3 eV (16%). It moved their changes of work function, which depend strongly on the packing, by about 0.14 eV (12%) on average, and by up to 1.6 eV."], "members": [{"member": "R = butyl", "note": "Not every molecule has a bond to the face, going by distances. A proton has passed between the cell's heads, which hold 0 and 2 acidic H, so the equation gives only their average form. A run with spin in rev-vdW-DF2, on the relaxations' k-points, kept 1.0 μB a cell, which the values leave out.", "rev-vdW-DF2": -0.58, "r²SCAN+rVV10": -0.43, "optB88-vdW": -0.55, "BEEF-vdW": -0.47}, {"member": "R = phenyl", "note": "Not every molecule has a bond to the face, going by distances. Protons moved as it relaxed. In each cell the molecules have given 1 to the face, where by the equation they give 2. The values are of the relaxed structure. A run with spin in rev-vdW-DF2, on the relaxations' k-points, kept 1.0 μB a cell, which the values leave out.", "rev-vdW-DF2": -1.22, "r²SCAN+rVV10": -1.1, "optB88-vdW": -1.2, "BEEF-vdW": -1.13}, {"member": "R = octyl", "note": "Not every molecule has a bond to the face, going by distances. Protons moved as it relaxed. In each cell the molecules have given 1 to the face, where by the equation they give 2. The values are of the relaxed structure. A run with spin in rev-vdW-DF2, on the relaxations' k-points, kept 1.0 μB a cell, which the values leave out.", "rev-vdW-DF2": -0.71, "r²SCAN+rVV10": -0.56, "optB88-vdW": -0.68, "BEEF-vdW": -0.6}, {"member": "R = dodecyl", "note": "Not every molecule has a bond to the face, going by distances. Protons moved as it relaxed. In each cell the molecules have given 1 to the face, where by the equation they give 2. The values are of the relaxed structure. A run with spin in rev-vdW-DF2, on the relaxations' k-points, kept 1.0 μB a cell, which the values leave out.", "rev-vdW-DF2": -0.71, "r²SCAN+rVV10": -0.57, "optB88-vdW": -0.68, "BEEF-vdW": -0.61}, {"member": "R = octadecyl", "note": "Not every molecule has a bond to the face, going by distances. Protons moved as it relaxed. In each cell the molecules have given 1 to the face, where by the equation they give 2. The values are of the relaxed structure. A run with spin in rev-vdW-DF2, on the relaxations' k-points, kept 1.0 μB a cell, which the values leave out.", "rev-vdW-DF2": -0.83, "r²SCAN+rVV10": -0.69, "optB88-vdW": -0.81, "BEEF-vdW": -0.73}], "agreement": {"margin": 0.3, "all methods": {"on_each_member's_sign": {"agree": 5, "disagree": 0}, "on_each_pair's_order": {"agree": 4, "disagree": 0, "too_close_to_tell": 6}}, "r²SCAN+rVV10 against rev-vdW-DF2": {"on_each_member's_sign": {"agree": 5, "disagree": 0}, "on_each_pair's_order": {"agree": 4, "disagree": 0, "too_close_to_tell": 6}, "mean_difference": 0.14, "mean_absolute_difference_as_percent_of_the_mean_size": 17.3, "mean_absolute_difference_in_changes_between_members_as_percent_of_their_mean_size": null}, "optB88-vdW against rev-vdW-DF2": {"on_each_member's_sign": {"agree": 5, "disagree": 0}, "on_each_pair's_order": {"agree": 4, "disagree": 0, "too_close_to_tell": 6}, "mean_difference": 0.026, "mean_absolute_difference_as_percent_of_the_mean_size": 3.2, "mean_absolute_difference_in_changes_between_members_as_percent_of_their_mean_size": null}, "BEEF-vdW against rev-vdW-DF2": {"on_each_member's_sign": {"agree": 5, "disagree": 0}, "on_each_pair's_order": {"agree": 4, "disagree": 0, "too_close_to_tell": 6}, "mean_difference": 0.102, "mean_absolute_difference_as_percent_of_the_mean_size": 12.6, "mean_absolute_difference_in_changes_between_members_as_percent_of_their_mean_size": null}}}]}